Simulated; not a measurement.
{"material": "MoSi2", "structure_type": "C40", "space_group": "P6_222 (180)", "method": "Plane-wave PAW DFT, on a perfect, fully ordered crystal. r²SCAN, PBEsol and RPBE each relaxed it at 0 K within its space group, and searched its primitive cell for a lower electronic or magnetic state. Each keeps its own lattice. The main method is r²SCAN, whose lattice and moments any further method takes, with no such search. Spin–orbit coupling is left out unless it's named.", "conventional_cell_by_method": {"r²SCAN": {"a_A": 4.584, "c_A": 6.5769, "gap_on_its_k_mesh_eV": 0.16}, "PBEsol": {"a_A": 4.5748, "c_A": 6.5665, "gap_on_its_k_mesh_eV": 0.04}, "RPBE": {"a_A": 4.6338, "c_A": 6.6359, "gap_on_its_k_mesh_eV": 0.08}}, "primitive_cell_in_r²SCAN": {"vectors_A": [[4.584, 0.0, 0.0], [-2.292, 3.9698, 0.0], [0.0, 0.0, 6.5769]], "fractional_sites": [["Si", 0.1639, 0.8361, 0.8333], ["Si", 0.3277, 0.1639, 0.1667], ["Si", 0.8361, 0.6723, 0.5], ["Si", 0.8361, 0.1639, 0.8333], ["Si", 0.6723, 0.8361, 0.1667], ["Si", 0.1639, 0.3277, 0.5], ["Mo", 0.5, 0.0, 0.5], ["Mo", 0.0, 0.5, 0.1667], ["Mo", 0.5, 0.5, 0.8333]]}, "no_result": "In r²SCAN it has a gap, of 0.16 eV on its k-mesh, so no Fermi surface or metallic resistivity was calculated.", "run_times": ["r²SCAN relaxation of the crystal, with a search for lower electronic states, in the DFT code (9 atoms): 79 s on 16 vCPUs (AMD EPYC).", "PBEsol relaxation of the crystal, with a search for lower electronic states, in the DFT code (9 atoms): 12 s on one H200.", "RPBE relaxation of the crystal, with a search for lower electronic states, in the DFT code (9 atoms): 14 s on one H200."]}